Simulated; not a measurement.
{"series": "Local modes of N_O–N_O(-1) across hosts", "what_changes": "the host", "about": "These values are gathered from the members' own records, and the series may have further members that aren't given here. A pair of members is compared in the methods that have both. The methods disagree on it if two put it in opposite orders, each by more than any stated margin, and it's otherwise too close to tell if one is within that margin. Signs are counted likewise. A percentage is null where the mean size is within the margin. Agreement between methods doesn't show that they're right.", "quantities": [{"quantity": "the harmonic wavenumber of the highest local vibrational mode of the defect's light atoms and their neighbours, in cm⁻¹", "methods_and_checks": ["Plane-wave PAW DFT in VASP, by finite displacements, in cells of 64 to 224 sites. Each method relaxes the defect itself, on one fixed lattice. A mode counts as local only outside the host's phonon bands, so a defect with none may still vibrate faster than one whose mode lies in a gap between them. Another method's value is for the mode that is highest in r²SCAN, though it may not be that method's own highest. It's r²SCAN's value times their ratio, which may be from a smaller cell or fewer k-points. A small v is a vacancy. For modes of heavier atoms, r²SCAN passed a check against 45 measured lines in semiconductors, with none in an oxide. It found no mode for one. Its harmonic values of the rest were 2.0% off on average and 9% at worst, and its changes between defects in one host were 8% off, with the right sign in 269 of the 270 that were over 3%. HSE06 was about 2% off, and PBEsol and RPBE 3 to 4% too low."], "members": [{"member": "crystalline InGaZnO₄, with Ga and Zn ordered in rows", "note": "In r²SCAN it lies 10% above the host's phonon bands. The light atom with the largest share is N (82%), which is nearest to Ga at 1.87 Å and Ga at 1.87 Å.", "r²SCAN": 767.0, "HSE06": 774.0}, {"member": "cuprite Cu₂O", "note": "In r²SCAN it lies 9% above the host's phonon bands. The light atom with the largest share is N (70%), which is nearest to Cu at 1.80 Å and Cu at 1.80 Å. A small gap between its levels may soften it.", "r²SCAN": 705.0, "HSE06": 703.0, "PBEsol": 694.0, "RPBE": 708.0}, {"member": "rutile GeO₂", "note": "In r²SCAN it lies 10% above the host's phonon bands. The light atom with the largest share is N (78%), which is nearest to Ge at 1.84 Å and Ge at 1.85 Å.", "r²SCAN": 952.0, "HSE06": 984.0, "PBEsol": 912.0, "RPBE": 929.0}, {"member": "rutile SnO₂", "note": "In r²SCAN it lies 8% above the host's phonon bands. The light atom with the largest share is N (80%), which is nearest to Sn at 2.03 Å and Sn at 2.05 Å.", "r²SCAN": 838.0, "HSE06": 869.0, "PBEsol": 788.0, "RPBE": 796.0}, {"member": "wurtzite ZnO", "note": "In r²SCAN it lies 5% above the host's phonon bands, but so near them that the longest longitudinal optical waves, which the cell lacks, may reach it. The light atom with the largest share is N (53%), which is nearest to Zn at 1.92 Å and Zn at 1.92 Å.", "r²SCAN": 613.0, "HSE06": 622.0, "PBEsol": 600.0, "RPBE": 613.0}], "agreement": {"margin": 10.0, "all methods": {"on_each_member's_sign": {"agree": 5, "disagree": 0}, "on_each_pair's_order": {"agree": 10, "disagree": 0}}, "HSE06 against r²SCAN": {"on_each_member's_sign": {"agree": 5, "disagree": 0}, "on_each_pair's_order": {"agree": 10, "disagree": 0}, "mean_difference": 15.4, "mean_absolute_difference_as_percent_of_the_mean_size": 2.1, "mean_absolute_difference_in_changes_between_members_as_percent_of_their_mean_size": 11.3}, "PBEsol against r²SCAN": {"on_each_member's_sign": {"agree": 4, "disagree": 0}, "on_each_pair's_order": {"agree": 6, "disagree": 0}, "mean_difference": -28.5, "mean_absolute_difference_as_percent_of_the_mean_size": 3.7, "mean_absolute_difference_in_changes_between_members_as_percent_of_their_mean_size": 12.5}, "RPBE against r²SCAN": {"on_each_member's_sign": {"agree": 4, "disagree": 0}, "on_each_pair's_order": {"agree": 6, "disagree": 0}, "mean_difference": -15.5, "mean_absolute_difference_as_percent_of_the_mean_size": 2.2, "mean_absolute_difference_in_changes_between_members_as_percent_of_their_mean_size": 13.7}}}]}